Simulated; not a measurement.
{"property": "migration barrier, by several methods", "host": "SiGe", "host_structure": "ordered zinc-blende", "defect": "interstitial Ta", "charge": 1, "unpaired_electrons": 2, "definition": "The highest point of the lowest path that was found on which the guest can travel without end in at least one direction, counted from the defect's lowest form (a form is a relaxed local minimum), at a fixed charge and spin. As for diffusion in equilibrium, the path needn't pass through that form, though a guest that starts there has to get out of it first. The guest may take a host atom's site while that atom stays beside it (within 3.3 Å for the lowest form, unless the path has a lower one, and about 4.7 Å on the way, or 0.3 Å more in the larger cell). It leaves out the energy to form the defect, and any trapping at others. That path is r²SCAN's, for travel in all three dimensions. A rough first look in r²SCAN tried the charges +2, +1 and 0. This one was taken as the lowest of those over part of the gap. It needn't be the stable one at a given Fermi level.", "in_every_method": "The structures are r²SCAN's, in fixed supercells on the host's r²SCAN lattice, and the other methods' values are at those. A method shares the doubts of those that it builds on. There is no zero-point, thermal or spin–orbit term, and the two functionals have no added dispersion term. The number of unpaired electrons is held. A charged cell has a uniform background, and no correction, which would nearly cancel in a barrier.", "check_against_measurements": "The measured barriers were of guests and vacancies, mostly in silicon, all under 2.1 eV, and none of a halogen. RPA+ and CCSD(T) came no nearer than r²SCAN. The search can miss a lower form or path, which no later method would mend, and a measured barrier can include trapping or be along a harder direction.", "methods": [{"method": "r²SCAN", "program": "dft", "how": "Plane-wave PAW DFT, on the host's r²SCAN lattice, with the supercell fixed and all atoms free. Forms were relaxed from many starts and joined by climbing-image elastic bands, in r²SCAN at 420 eV, in 64 sites with 2×2×2 k-points. The search then went on from its low forms and hops in 216 sites with one mean-value k-point. In all it took 145 relaxations and 66 bands in r²SCAN. r²SCAN's barrier is from single points on the deciding structures, at 520 eV with 2×2×2 k-points. Those runs were made earlier, and aren't among the times below.", "known_error": "It missed 20 measured barriers in covalent semiconductors by 0.11 eV on average (at worst 0.75 too low).", "barrier_eV": 2.03}, {"method": "HSE06", "program": "dft", "how": "r²SCAN's value, plus the change from r²SCAN to HSE06 in self-consistent single points, in 64 sites at 520 eV with 2×2×2 k-points.", "known_error": "It missed 20 measured barriers in covalent semiconductors by 0.14 eV on average (at worst 0.76 too low).", "barrier_eV": 2.04}, {"method": "RPA+ on r²SCAN's orbitals", "program": "dft", "how": "r²SCAN's value, plus the change from r²SCAN to exact exchange with random-phase correlation and a local short-range correction, evaluated once on r²SCAN's orbitals. That is for the whole cell of 64 sites at 500 eV, without the cores' correlation, at the one k-point (½, ½, 0).", "known_error": "It missed 19 measured barriers in covalent semiconductors by 0.11 eV on average (at worst 0.78 too low). Another k-point moved its change by up to 0.24 eV in a test with a small gap, and by 0.03 or less in four others.", "doubts": ["Some of these results are doubtful; see the notes after them."], "barrier_eV": 2.13, "each_run_with_its_scf": ["26.1 minutes on 32 vCPUs, with 24 GiB", "24.1 minutes on 32 vCPUs, with 24 GiB"], "notes_on_the_results": {"doubts": ["r²SCAN's gap at that k-point is only 0.44 eV in one structure, and the RPA is unsure at small gaps."]}}, {"method": "RPA+ on HSE06's orbitals", "program": "dft", "how": "HSE06's value, plus the change from HSE06 to exact exchange with random-phase correlation and a local short-range correction, evaluated once on HSE06's orbitals. That is for the whole cell of 64 sites at 500 eV, without the cores' correlation, at the one k-point (½, ½, 0).", "known_error": "It missed 20 measured barriers in covalent semiconductors by 0.11 eV on average (at worst 0.77 too low). Other k-points moved its change by up to 0.05 eV in five hops in Si and Ge.", "barrier_eV": 2.09, "each_run_with_its_scf": ["38.1 minutes on 32 vCPUs, with 33 GiB", "32.0 minutes on 32 vCPUs, with 33 GiB"]}, {"method": "CCSD(T) embedded in RPA+", "program": "dft", "how": "The value in RPA+ on HSE06's orbitals, plus the change when coupled cluster with singles, doubles and perturbative triples replaces it for a region around the defect, in the same cell and at the same k-point. It keeps about 8 to 11 virtual natural orbitals for each occupied one, with an MP2 correction for more. The rest of the crystal stays in RPA+.", "known_error": "It missed 20 measured barriers in covalent semiconductors by 0.11 eV on average (at worst 0.73 too low). A larger region or more virtual orbitals moved it by up to 0.03 eV in five simple closed-shell hops.", "why_null": "It wasn't run, since a region of whole shells, with all the nearest neighbours of the atoms that change, would have over about 33 occupied orbitals, the limit that was set for these machines' memory.", "barrier_eV": null}], "structures": {"about": "r²SCAN's places in the smaller cell, in Å, of the atoms near the change, at the minimum and then at the saddle, where like atoms are paired by nearness. The saddle needn't lie beside the minimum, so the arrows needn't show a single hop, and an atom's periodic image may be nearer to the guest than the place that is shown.", "unit_cell_ang": [[5.545, 0.0, 0.0], [0.0, 5.545, 0.0], [0.0, 0.0, 5.545]], "supercell_ang": [[0.0, 0.0, 11.09], [11.09, 0.0, 0.0], [0.0, 11.09, 0.0]], "atoms": ["Ta 0.00 0.00 0.00 → -0.67 -0.67 -0.68", "Si 1.42 1.42 1.42 → 1.34 1.33 1.33", "Si -1.43 1.48 -1.43 → -1.56 1.57 -1.29", "Si -1.43 -1.43 1.48 → -1.54 -1.29 1.56", "Si 1.48 -1.43 -1.43 → 1.65 -1.48 -1.46", "Ge 0.00 0.00 -2.82 → 0.16 -0.06 -2.98", "Ge 0.00 -2.82 0.00 → 0.17 -2.98 -0.07", "Ge -2.82 0.00 0.00 → -3.06 0.11 0.10", "Ge -0.01 2.87 -0.01 → -0.02 2.82 0.03", "Ge -0.01 -0.01 2.87 → -0.02 0.03 2.82", "Ge 2.87 -0.01 -0.02 → 2.84 0.00 0.00"]}, "run_times": ["r²SCAN single point, in the DFT code, 2 runs (65 atoms): 42 to 43 s each on 16 vCPUs (AMD EPYC).", "HSE06 single point, in the DFT code, 2 runs (65 atoms): 386 to 397 s each on 16 vCPUs (AMD EPYC).", "RPA+ single point on r²SCAN's orbitals, in the DFT code, 2 runs (65 atoms): 1,448 to 1,565 s each on 32 vCPUs (AMD EPYC).", "RPA+ single point on HSE06's orbitals, in the DFT code, 2 runs (65 atoms): 1,924 to 2,287 s each on 32 vCPUs (AMD EPYC)."]}